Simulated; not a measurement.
{"reaction": "RuOF4 + H2O → Ru(OH)2F4", "what": "Addition in the gas: the H–OH bond of H2O adds across Ru=O, with OH going to Ru.", "about": "One reaction of two uncharged molecules in the gas. The first is a precursor for atomic layer or chemical vapour deposition, a fragment of one or the product of its earlier exchanges, and the other a co-reactant, etchant, by-product or radical that it may meet. Such reactions run where doses overlap, and are only analogues of those on a surface. The reaction was listed by rule, so the same pair may react faster in another way, and its molecules may never have been made. Each is taken as a monomer, though some, such as BH3 and many of Al's, dimerise. Formulas show which atoms are joined, and no multiple bonds.", "method": {"program": "PySCF 2.15.1, in Gaussian basis sets with density fitting. Elements beyond Kr have scalar-relativistic core potentials, and lighter ones no relativity.", "search": "The learned potential OrbMol-v2 searched each molecule's shapes, conformers and spins. It sought the path from random guesses with the bonds half made, and by drawing the free molecules together, and followed each saddle down on both sides. Isomers of one complex are taken to interconvert freely.", "structures": "The lowest few forms of each molecule and the lowest path's saddles were relaxed in ωB97X-D3(BJ), in def2-TZVP with def2-SVP on C and H. So were that path's intermediates, and the reactants' complex and the deepest one where the potential binds them by over 34 kJ/mol, in one whole spin. That functional also gave the harmonic vibrations (by finite differences), the dipoles, the Mayer bond orders and the Hirshfeld charges, whose free atoms are spherical, spin-restricted Hartree–Fock ones. A structure that is marked as repeated is ωB97X-V's instead, as are its vibrations.", "energies": "Single points on those structures in def2-TZVPD, with no counterpoise correction. ωB97M-V is the main method, and each molecule has the spin that is lowest in it. Open shells are unrestricted, and so is a singlet saddle, pair's complex or molecule with a partly filled d shell, where ωB97X-D3(BJ) finds that lower. Those states were tested for stability only in that functional, from which the others start. The d⁰ molecules of Cr, Ru and Os were tested too, unless a doubt says otherwise, but are taken as open shells only where all four functionals prefer that by 8 kJ/mol or more, since exact exchange favours it. Other singlet molecules are restricted and untested. r²SCAN has no exact exchange, and usually puts barriers too low. Spin–orbit coupling is left out, but for the levels of free O, OH and halogen atoms, which are from separate first-order PBE0 runs in our DFT code.", "thermal_terms": "Ideal gases at 1 bar, of rigid rotors with unscaled harmonic vibrations, each in one conformer. The entropy of modes under about 100 cm⁻¹ is damped by Grimme's formula. All the methods share these terms.", "rates": "Transition-state theory from the free reactants over each saddle, with Eckart's tunnelling. That is in series with their meeting, as hard spheres 5 Å across, and with the products' parting, by detailed balance with such a meeting (or for a single product, with its falling apart at kT/h). They're forward rates, in the limit of high pressure, with any complex in a steady state. An error of 10 kJ/mol changes one eightfold at 300 °C. The shared entropies' error can be tenfold too, and isn't in the spread."}, "known_errors": ["Against measurements on small molecules, ωB97M-V missed three of our five marks. Its reaction enthalpies are off by 7 kJ/mol on average (8%) in 27 cases with no transition metal, which passed, and by 20 (24%) in 14 with one, which missed. Its 16 rates of abstraction are off threefold on average, which passed. Its 12 other rates are off twentyfold, and their changes between like cases by 106%, which missed. The worst are its only two of transition metals: Ti(NMe2)4 with NH3 is ten million times too slow, for no known reason, and Fe(CO)4 with H2, which changes spin, 20,000 times too fast. Its 20 activation energies are off by 7 kJ/mol (42%), which missed. In that order CCSD(T), which lacks that Ti case, is off by 6%, 16%, elevenfold, eightfold and 21%. Four more cases have no calculated rate. Nearly all the rates are of silanes and germanes, and none is of Mo, W, Ru, Rh or Ir, nor of an exchange between centres, a silylation, an addition to an oxo or a transfer of O.", "In 47 random cases with a rate, most of them small, a separate search from other random starts gave one over ten times higher in 1 (2%), by 300,000 times, and over ten times lower in 2.", "DFT refines only the potential's lowest saddle for a stage, unless that fails. "], "molecules": {"RuOF4": {"spin": "singlet", "other_spins_over_it_kJ_mol": {"triplet": {"ωB97M-V": 39.7, "PW6B95-D3(BJ)": 29.9, "PBE0-D3(BJ)": 22.1, "r²SCAN-D4": 12.0}}, "charges_e": ["Ru +1.00"], "dipole_D": 2.36, "symmetry_number": 4}, "H2O": {"spin": "singlet", "reacting_bonds": ["H–O 0.96 Å, order 1.00"], "dipole_D": 2.05, "symmetry_number": 2}, "Ru(OH)2F4": {"spin": "triplet", "other_spins_over_it_kJ_mol": {"singlet, as one determinant that mixes spins (⟨S²⟩ is 0.99 in ωB97M-V), so the pure spin's gap can be twice this": {"ωB97M-V": 25.3, "PW6B95-D3(BJ)": 10.8, "PBE0-D3(BJ)": 14.2, "r²SCAN-D4": 12.9}}, "reacting_bonds": ["Ru–O 2.07 Å, order 0.59", "H–O 0.97 Å, order 0.92"], "charges_e": ["Ru +0.90"], "dipole_D": 3.05, "symmetry_number": 1}}, "the_parted_bond_in_the_product": "H–O 4.32 Å, order 0.00", "reaction_enthalpy_at_298_K_kJ_mol": {"ωB97M-V": 70.8, "PW6B95-D3(BJ)": 64.7, "PBE0-D3(BJ)": 53.2, "r²SCAN-D4": 19.8, "range": "51.0 kJ/mol, 98% of their mean size", "signs": "agree"}, "of_which_zero_point_kJ_mol": -1.4, "reaction_entropy_at_298_K_J_mol_K": -106.2, "ωB97M-V_reaction_free_energy_at_1_bar_kJ_mol": {"100 °C": 110.6, "200 °C": 121.1, "300 °C": 131.3, "400 °C": 141.2}, "paths": [{"whole_spin": "singlet", "tries": 192, "path": "The lowest found. A lower one may exist.", "stages": [{"saddle_between": "the reactants' complex and the product, by descents in DFT", "imaginary_mode_cm-1": "1408i", "enthalpy_over_the_free_reactants_at_298_K_kJ_mol": {"ωB97M-V": 165.5, "PW6B95-D3(BJ)": 147.8, "PBE0-D3(BJ)": 134.7, "r²SCAN-D4": 99.6, "range": "65.9 kJ/mol, 48% of their mean size", "signs": "agree"}, "of_which_zero_point_kJ_mol": -1.7, "entropy_at_298_K_J_mol_K": -141.4, "parting": ["H–O 1.34 Å, order 0.33"], "forming": ["Ru–O 2.00 Å, order 0.81", "H–O 1.14 Å, order 0.58"], "charge_on_the_first_reactants_atoms_e": -0.07, "spin_on_them": -0.06, "structure_Å": "Ru 0.00 0.00 0.00; F 1.06 -1.38 -0.54; F 0.22 -0.53 1.74; F 1.20 1.32 0.38; F 0.09 0.44 -1.78; O -1.53 0.84 0.09; O -1.48 -1.33 -0.16; H -1.36 -2.13 0.38; H -2.06 -0.17 0.14"}]}, {"whole_spin": "triplet", "tries": 192, "path": "The lowest found. A lower one may exist.", "stages": [{"saddle_between": "the reactants' complex and the product, by descents in DFT", "imaginary_mode_cm-1": "1128i", "enthalpy_over_the_free_reactants_at_298_K_kJ_mol": {"ωB97M-V": 109.1, "PW6B95-D3(BJ)": 109.1, "PBE0-D3(BJ)": 90.5, "r²SCAN-D4": 73.5, "range": "35.6 kJ/mol, 37% of their mean size", "signs": "agree"}, "of_which_zero_point_kJ_mol": -5.5, "entropy_at_298_K_J_mol_K": -130.0, "parting": ["H–O 1.32 Å, order 0.36"], "forming": ["Ru–O 1.98 Å, order 0.77", "H–O 1.17 Å, order 0.57"], "charge_on_the_first_reactants_atoms_e": -0.05, "spin_on_them": 1.96, "structure_Å": "Ru 0.00 0.00 0.00; F -1.15 0.71 -1.21; F -0.06 1.51 1.03; F -1.26 -0.82 1.02; F 0.20 -1.50 -1.05; O 1.53 -0.62 1.09; O 1.68 0.68 -0.80; H 1.85 0.33 -1.69; H 2.08 -0.05 0.23"}]}], "rates": {"whole_spin": "triplet", "°C": [100, 200, 300, 400], "log10_rate_constant_cm3_per_molecule_and_s": {"ωB97M-V": [-28.1, -24.8, -22.5, -20.9], "PW6B95-D3(BJ)": [-28.1, -24.8, -22.5, -20.9], "PBE0-D3(BJ)": [-25.5, -22.7, -20.8, -19.5], "r²SCAN-D4": [-23.1, -20.8, -19.3, -18.2], "range": [5.0, 4.0, 3.2, 2.7]}, "ωB97M-V_log10_chance_per_collision": [-18.8, -15.6, -13.4, -11.8], "ωB97M-V_limited_at_300_°C_by": "a saddle", "ωB97M-V_tunnelling_factor_at_the_highest_saddle": [2.4, 1.7, 1.4, 1.3]}, "doubts": ["A single product has to lose its energy in collisions, so at a reactor's low pressure the rate can be far lower, or the product may fall apart in another way.", "Some of these results are doubtful; see the notes after them."], "notes_on_the_results": {"doubts": ["Ru(OH)2F4 mixes spins (⟨S²⟩ is 2.90 in ωB97M-V, for 2), so one determinant describes it poorly, and nothing was projected out.", "The singlet saddle mixes spins (⟨S²⟩ is 0.99 in ωB97M-V, for 0), so one determinant describes it poorly, and nothing was projected out.", "The triplet saddle mixes spins (⟨S²⟩ is 2.90 in ωB97M-V, for 2), so one determinant describes it poorly, and nothing was projected out.", "The rate is the triplet path's, which the reactants in their lowest spins can reach only by a change of spin. That crossing wasn't calculated, and can make it far slower.", "The singlet path, which the reactants enter with no crossing, gives a log10 rate constant of -28.3 at 300 °C in ωB97M-V, which is what would remain if they never crossed on the way in."]}, "run_times": ["search over shapes, conformers and spins, with the learned potential OrbMol-v2, 3 runs (3 to 9 atoms): 13 to 83 s each on 4 vCPUs (AMD EPYC, Intel Xeon).", "ωB97X-D3(BJ) relaxations and vibrations, and single points in four functionals, in PySCF, 2 runs (6 to 9 atoms): 3,123 to 3,253 s each on 16 vCPUs (AMD EPYC, Intel Xeon).", "ωB97X-D3(BJ) relaxations and vibrations, and single points in four functionals, in PySCF (3 atoms): 18 s on 4 vCPUs (AMD EPYC).", "search for a reaction's path, with the learned potential OrbMol-v2, 4 runs (9 atoms): 169 to 307 s each on 16 vCPUs (AMD EPYC, Intel Xeon).", "ωB97X-D3(BJ) saddle search and vibrations, and single points in four functionals, in PySCF, 2 runs (9 atoms): 2,456 to 2,626 s each on 8 vCPUs (AMD EPYC, Intel Xeon).", "ωB97X-D3(BJ) relaxation of a complex, its vibrations, and single points in four functionals, in PySCF (9 atoms): 855 s on 8 vCPUs (AMD EPYC).", "ωB97X-V relaxation of a complex, its vibrations, and single points in four functionals, in PySCF (9 atoms): 850 s on 32 vCPUs (Intel Xeon)."]}